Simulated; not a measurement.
{"formula": "Sc4BBr6", "space_group": "Pbam", "property": "orbital make-up of the electronic states", "method": {"name": "r²SCAN+rVV10, with Löwdin's projections of the states", "program": "our DFT code", "known_error": "In our tests on 61 crystals, our DFT code and VASP agreed within 0.05 eV on a centre and 1 point on a share nine times in ten, but another choice of orbitals often changes a share by 10 to 60% of itself, and typically moves a centre by 0.1 eV, or by 0.3 for an early metal's d and 0.7 for a metal's p."}, "notes": ["Our DFT code projects the states on free atoms' orbitals, made orthogonal by Löwdin's method, and our own script averages over energy, so counts and shares are approximate.", "A shell's centre is the mean energy of the middle 80% of its filled states, over all its element's atoms, and its marks are the means around their 10% and 90% points. Its count includes its share of the bonds, so a formally empty shell has one too.", "Energies are from the Fermi level, and states are counted down to −17 eV. A shell may have gaps between its marks, so its centre is a mean and needn't be a level. Weight in a distant band can pull a mark far out, and the centre too.", "Densities of states are of both spins, and are converged to about 5%, except beside narrow peaks and in dips. Those at the Fermi level are averaged over about 0.1 eV, so beside a steep edge they take in its tail.", "The rest of the states lies in shells that aren't named, such as most elements' outer s, or in no orbital, as between the atoms. Most metals' empty p shells aren't projected on, so their neighbours' counts and shares take in part of that weight.", "The d shell of Sc is wide enough to take in part of the neighbours' states, so its weight in the filled states and at the Fermi level can be too high.", "These states are calculated without spin–orbit coupling, which would split Br 4p."], "values": {"filled_shells": {"Sc 3d": {"electrons_per_atom": 1.7, "centre_eV": -3.05, "lower_mark_eV": -6.1, "upper_mark_eV": -0.4}, "B 2p": {"electrons_per_atom": 2.9, "centre_eV": -1.58, "lower_mark_eV": -3.1, "upper_mark_eV": -1.2}, "Br 4p": {"electrons_per_atom": 5.4, "centre_eV": -4.86, "lower_mark_eV": -6.1, "upper_mark_eV": -3.5}}, "states_at_the_fermi_level_per_eV_per_atom": 0.32, "mean_states_per_eV_per_atom_in_ranges_from_the_fermi_level": {"−1.5 to 0 eV": 0.25, "−0.3 to 0 eV": 0.3, "0 to 0.3 eV": 0.39, "0 to 1.5 eV": 0.36}, "shares_at_the_fermi_level_percent": {"Sc 3d": 90, "Br 4p": 5, "B 2p": 1, "the rest": 4}, "states_at_the_fermi_level_per_eV_per_atom_of_its_element": {"Sc 3d": 0.8, "B 2p": 0.043, "Br 4p": 0.029}}, "structure": {"cell": {"a": 12.322, "b": 12.694, "c": 3.703}, "sites": [["Sc", "4g", 0.1245, 0.1401, 0], ["Sc", "4h", 0.0984, 0.9176, 0.5], ["B", "2a", 0, 0, 0], ["Br", "4g", 0.2263, 0.8132, 0], ["Br", "4h", 0.0243, 0.2623, 0.5], ["Br", "4h", 0.2363, 0.5624, 0.5]], "relaxed_in": "r²SCAN+rVV10", "starting_structure": "a guess, made by putting other elements into another crystal's structure, and relaxing or resizing it with learned potentials"}, "ground_state": {"method": "r²SCAN+rVV10", "program": "our DFT code", "energy_above_hull_meV_per_atom": 5, "magnetic_order": "none"}, "notes_on_the_results": {"notes": ["Within 1.5 eV of the Fermi level the density of states, per eV and atom and averaged over about 0.1 eV, is highest (0.96) at −1.45 eV. It stays above half of that from −1.73 to −1.23 eV, which reaches beyond those 1.5 eV. Unaveraged, it is under 0.002, as in a gap or a very light band, from about −0.74 to −0.29 eV.", "The remaining notes are on the crystal's structure and ground state.", "The ground state's Fermi level lies about 0.3 eV above a gap of about 0.4 eV, with 2 electrons between them for every 22 atoms."]}, "run_times": {"this_property": ["Our DFT code, r²SCAN+rVV10 single point with density of states (22 atoms, 90 k-points, 648-point k-mesh for the density of states): 2.3 min on 16 vCPUs (Intel Xeon)."]}}